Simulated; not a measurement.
{"subject": "a clean grain boundary", "material": "HfN (rock salt)", "boundary": "Σ5 (310)[001] symmetric tilt boundary", "method": "Plane-wave PAW DFT in our DFT code, at 0 K, without vibrations or spin–orbit coupling. The cell is a periodic bicrystal of 136 atoms, with two equivalent boundaries about 13 Å apart. r²SCAN relaxed its atoms (to 0.01 eV/Å, from a shaken start in place of the program's test for saddles) and its third vector, with the other two held at r²SCAN's bulk lattice. The boundary's energy is the bicrystal's excess over the perfect crystal, on the same k-points in the plane. The work of separation is the energy to part one boundary into two faces in the same repeat, so it has no plastic work and no larger reconstruction. The faces are as the cut leaves them, and may keep part of the boundary. r²SCAN relaxed the faces on a coarser mesh, and their energy is on the bicrystal's. The values in PBEsol and RPBE are single points on r²SCAN's structures, scaled evenly to each method's own bulk volume. The bicrystal's mesh has 50 k-points, a Gaussian smearing of 0.15 eV is extrapolated to none, and the smooth cutoff's middle is 510 eV in r²SCAN, 480 eV in PBEsol and 480 eV in RPBE. The search for lower electronic states was on for these energies.", "search": "Potentials only proposed the structures. 660 trials, many with annealing, varied the grains' slide and the boundary's number of atoms, in repeats of up to 2 coincidence cells, at the crystal's own composition. Most ran on the learned potential NEP89, and the learned potential PET-MAD ranked the best. The first two searches, which were independent, ended on the same energy. r²SCAN relaxed 4 candidates, and this is the lowest that ended soundly, or the simplest within 0.003 J/m² plus 0.7% of it. The cut is the weakest that the potential found among 103 flat and wavy ones, with the two weakest compared in r²SCAN.", "lab_check": "Our energies of conducting compounds' boundaries have no lab check, as we found no usable measurement.", "our_tests": "These are of samples from all our crystals. Of 62 boundaries searched again, about three times as long and from other seeds, 4 fell by 3 to 5% in energy and no other by over 1%. In 30, grains 1.7 times as thick changed the energy by 1.3% on average (at most 6.5%), and the excess volume by 0.03 Å (10% of its mean). Relaxing 13 again, with no symmetry and the program's own tolerances and test for saddles, left 12 within 0.5%, while one grain of the other transformed. On six, VASP's r²SCAN was within 3% of our DFT code's in the work of separation, and in the energy within 4%, or 0.003 J/m² for a twin of 0.02.", "doubts": ["Its work of separation is an upper bound, as a larger repeat or a further search may find a weaker cut.", "Some of these results are doubtful; see the notes after them."], "geometry": {"relation": "The upper grain is the lower one turned by 180° about the boundary's normal.", "disorientation_deg": 36.9, "lower_grain's_directions": {"x": "[001]", "y": "[1-30]"}, "r²SCAN_lattice_constants_A": [4.525, 4.525, 4.525], "in_series": ["symmetric tilt about [001], at 36.9° (the tilt angle, which is 0° on (100))", "the misorientation of the (310) twin, on other planes through [001], at 0.0° (the plane's inclination to (310))"]}, "boundary_energy_J_m2": {"r²SCAN": 1.673, "PBEsol": 2.006, "RPBE": 1.474}, "work_of_separation_J_m2": {"r²SCAN": 2.47, "PBEsol": 2.45, "RPBE": 1.84}, "agreement": "The methods agree on the sign of the boundary's energy, and span 32% of r²SCAN's value. The methods agree on the sign of the work of separation, and span 26% of r²SCAN's value.", "r²SCAN_plain_faces": {"about": "r²SCAN relaxed the perfect crystal's slab, 14 Å thick or more and in its smallest repeat, at the flat cut on this plane that the potential found weakest. Where the grains' planes differ, it's the mean of their two slabs. The work to those faces is the work of that cleaving less the boundary's energy.", "work_of_cleaving_the_perfect_crystal_J_m2": 4.2, "work_of_separation_to_those_faces_J_m2": 2.53}, "r²SCAN_form": {"about": "A bond joins unlike atoms within 2.83 Å, so any between like atoms go uncounted. An atom is disturbed if its nearest shells, of twelve or more atoms, lie, as a root mean square, over a tenth of the shortest bond from their places in either grain. A hole's radius is the distance from its middle to the nearest nucleus. Counts are for one boundary.", "excess_volume_A3_per_A2": 0.76, "repeat_in_coincidence_cells": 2, "repeat's_area_A2": 64.8, "the_boundary's_plane_is": "no mirror or glide plane", "disturbed_atoms_per_nm2": 54.0, "net_bonds_missing_per_nm2": 13.9, "bonds_cut_in_separation_per_nm2": 15.4, "shortest_distances_A": {"bicrystal": {"Hf–Hf": 2.97, "Hf–N": 2.13, "N–N": 3.0}, "bulk": {"Hf–Hf": 3.2, "Hf–N": 2.26, "N–N": 3.2}}, "roomiest_hole's_radius_A": {"bicrystal": 2.25, "bulk": 1.96}}, "r²SCAN_sites": {"about": "The 12 most disturbed of the boundary's unlike sites, and then the bulk's.", "columns": ["element", "height_over_the_boundary_A", "in_each_repeat", "bonds", "shortest_bond_A", "mean_bond_A", "voronoi_volume_A3", "bader_charge_e"], "rows": [["Hf", -0.1, 1, 5, 2.14, 2.25, 13.7, 1.83], ["N", -0.12, 2, 5, 2.19, 2.27, 13.7, -1.9], ["Hf", -0.09, 1, 5, 2.19, 2.28, 14.1, 1.84], ["Hf", 1.24, 1, 5, 2.26, 2.33, 14.7, 1.72], ["N", 0.74, 1, 5, 2.13, 2.24, 12.9, -1.82], ["N", 1.33, 2, 5, 2.2, 2.27, 13.7, -1.89], ["Hf", 1.36, 1, 5, 2.18, 2.24, 13.3, 1.73], ["Hf", -0.42, 2, 6, 2.27, 2.44, 14.4, 1.95], ["Hf", -1.75, 1, 4, 2.18, 2.22, 15.0, 1.31], ["N", -1.7, 2, 5, 2.16, 2.24, 13.3, -1.88], ["Hf", -1.69, 1, 5, 2.16, 2.22, 12.8, 1.74], ["N", -0.77, 1, 6, 2.16, 2.39, 13.6, -1.93], ["Hf", "bulk", null, 6, 2.26, 2.26, 11.6, 2.02], ["N", "bulk", null, 6, 2.26, 2.26, 11.6, -2.02]]}, "r²SCAN_other_forms": [{"repeat_in_coincidence_cells": 1, "boundary_energy_J_m2": 1.733, "excess_volume_A3_per_A2": 0.71}, {"repeat_in_coincidence_cells": 1, "boundary_energy_J_m2": 2.082, "excess_volume_A3_per_A2": 1.17}], "r²SCAN_structure": {"about": "The relaxed bicrystal, in Cartesian Å. One boundary lies at z = 12.92, and the other at about 0.", "cell": [[4.525, 7.155, 0.0], [-4.525, 7.155, 0.0], [0.0, 0.0, 25.846]], "atoms": ["N 2.26 10.10 0.74", "Hf -2.26 8.12 1.24", "N -0.01 0.93 1.33", "N 0.01 8.09 1.33", "Hf 2.26 8.00 1.36", "Hf -0.02 12.95 1.83", "Hf 0.02 5.80 1.83", "N 2.26 5.82 1.95", "N -2.26 5.90 1.97", "Hf -2.26 3.75 2.72", "N -0.02 3.81 2.86", "N 0.02 10.97 2.86", "Hf 2.26 3.80 2.87", "Hf 0.02 1.67 3.40", "Hf -0.02 8.82 3.40", "N -2.26 8.77 3.41", "N 2.26 8.78 3.47", "Hf -2.26 6.64 4.09", "N 0.00 6.64 4.11", "N 0.00 13.80 4.11", "Hf 2.26 6.63 4.14", "N -2.26 4.51 4.90", "N 2.26 4.51 4.91", "Hf 0.00 4.53 4.93", "Hf 0.00 11.68 4.93", "N 0.00 9.51 5.59", "N 0.00 2.36 5.59", "Hf -2.26 9.51 5.61", "Hf 2.26 9.50 5.62", "N -2.26 7.36 6.31", "N 2.26 7.37 6.31", "Hf 0.00 7.39 6.32", "Hf 0.00 0.23 6.32", "Hf 2.26 5.23 7.03", "N 0.00 5.24 7.05", "N 0.00 12.40 7.05", "Hf -2.26 5.23 7.07", "Hf 0.01 10.23 7.75", "Hf -0.01 3.07 7.75", "N 2.26 10.24 7.75", "N -2.26 10.26 7.78", "Hf 2.26 8.14 8.49", "Hf -2.26 8.13 8.49", "N 0.00 8.10 8.50", "N 0.00 0.95 8.50", "N -2.26 5.95 9.16", "N 2.26 5.96 9.16", "Hf 0.02 13.07 9.18", "Hf -0.02 5.92 9.18", "Hf -2.26 3.79 9.90", "N -0.01 10.96 9.94", "N 0.01 3.81 9.94", "Hf 2.26 3.82 9.99", "N 2.26 8.81 10.65", "N -2.26 8.91 10.74", "Hf -0.01 8.84 10.75", "Hf 0.01 1.69 10.75", "Hf -2.26 6.77 11.18", "N 0.00 6.65 11.22", "N 0.00 13.81 11.22", "Hf 2.26 6.64 11.23", "N 2.26 4.69 12.16", "Hf -0.29 4.80 12.50", "Hf 0.29 11.95 12.50", "N -0.01 9.60 12.80", "N 0.01 2.44 12.80", "Hf 2.26 9.40 12.82", "Hf -2.26 9.76 12.84", "N -2.26 4.21 13.66", "Hf 2.26 6.19 14.17", "N 0.01 13.38 14.25", "N -0.01 6.22 14.25", "Hf -2.26 6.31 14.28", "Hf 0.02 1.36 14.75", "Hf -0.02 8.52 14.75", "N -2.26 8.49 14.87", "N 2.26 8.41 14.89", "Hf 2.26 10.57 15.64", "N 0.02 10.50 15.78", "N -0.02 3.34 15.78", "Hf -2.26 10.51 15.79", "Hf -0.02 12.64 16.32", "Hf 0.02 5.49 16.32", "N 2.26 5.54 16.34", "N -2.26 5.53 16.39", "Hf 2.26 7.67 17.02", "N 0.00 7.67 17.03", "N 0.00 0.52 17.03", "Hf -2.26 7.69 17.06", "N 2.26 9.80 17.83", "N -2.26 9.80 17.84", "Hf 0.00 9.79 17.86", "Hf 0.00 2.63 17.86", "N 0.00 4.80 18.52", "N 0.00 11.95 18.52", "Hf 2.26 4.81 18.53", "Hf -2.26 4.81 18.54", "N 2.26 6.95 19.23", "N -2.26 6.94 19.23", "Hf 0.00 6.93 19.24", "Hf 0.00 14.08 19.24", "Hf -2.26 9.08 19.96", "N 0.00 9.07 19.98", "N 0.00 1.91 19.98", "Hf 2.26 9.08 19.99", "Hf -0.01 4.08 20.67", "Hf 0.01 11.24 20.67", "N -2.26 4.07 20.68", "N 2.26 4.05 20.70", "Hf -2.26 6.18 21.41", "Hf 2.26 6.18 21.42", "N 0.00 6.21 21.43", "N 0.00 13.36 21.43", "N 2.26 8.36 22.08", "N -2.26 8.35 22.09", "Hf -0.02 1.24 22.11", "Hf 0.02 8.39 22.11", "Hf 2.26 10.52 22.83", "N 0.01 3.35 22.86", "N -0.01 10.50 22.86", "Hf -2.26 10.49 22.92", "N -2.26 5.50 23.57", "N 2.26 5.40 23.66", "Hf 0.01 5.47 23.68", "Hf -0.01 12.63 23.68", "Hf 2.26 7.54 24.10", "N 0.00 7.66 24.14", "N 0.00 0.50 24.14", "Hf -2.26 7.67 24.16", "N -2.26 9.62 25.08", "Hf 0.29 9.51 25.43", "Hf -0.29 2.36 25.43", "N 0.01 4.71 25.73", "N -0.01 11.87 25.73", "Hf -2.26 4.91 25.75", "Hf 2.26 4.55 25.76"]}, "notes_on_the_results": {"doubts": ["Few or none of the search's random starts led straight to this form, so a lower one may well exist.", "In r²SCAN, PBEsol and RPBE the cleaved cell is spin-polarised."]}, "run_times": ["search for the boundary's low forms, on the learned potential NEP89 (in LAMMPS) and the learned potential PET-MAD, 2 runs: 281 to 310 s each on 16 vCPUs (AMD EPYC, Intel Xeon).", "r²SCAN relaxation of the bulk, in our DFT code (2 atoms): 20 s on 16 vCPUs (AMD EPYC).", "r²SCAN relaxation of one form of the boundary, with single points of it and of the perfect crystal, in our DFT code, 3 runs (68 atoms): 426 to 613 s each on 16 vCPUs (AMD EPYC, Intel Xeon).", "r²SCAN relaxation of one form of the boundary, with single points of it and of the perfect crystal, in our DFT code (136 atoms): 960 s on 32 vCPUs (AMD EPYC 9755).", "r²SCAN single points of the bicrystal and the perfect crystal, in our DFT code, 3 runs (68 to 136 atoms): 45 to 115 s each on one H100.", "search for the weakest cut, on the learned potential PET-MAD (136 atoms): 97 s on 16 vCPUs (Intel Xeon).", "r²SCAN relaxation and single point of the cleaved cell, in our DFT code, 3 runs (40 to 136 atoms): 90 to 361 s each on one H100.", "PBEsol relaxation of the bulk, in our DFT code (2 atoms): 17 s on 16 vCPUs (AMD EPYC).", "PBEsol single points of the bicrystal and the perfect crystal, in our DFT code (136 atoms): 52 s on one H100.", "PBEsol single point of the cleaved cell, in our DFT code (136 atoms): 79 s on one H100.", "RPBE relaxation of the bulk, in our DFT code (2 atoms): 18 s on 16 vCPUs (AMD EPYC).", "RPBE single points of the bicrystal and the perfect crystal, in our DFT code (136 atoms): 69 s on one H100.", "RPBE single point of the cleaved cell, in our DFT code (136 atoms): 85 s on one H100.", "search for the perfect crystal's weakest flat cut, on the learned potential PET-MAD (40 atoms): 18 s on 8 vCPUs (Intel Xeon)."]}